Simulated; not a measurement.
{"series": "Adsorption of the chlorosilanes on a free monolayer of MoS₂, with one top S in 16 missing", "what_changes": "the number of Cl", "about": "These values are gathered from the members' own records, and the series may have further members that aren't given here. A pair of members is compared in the methods that have both. The methods disagree on it if two put it in opposite orders, each by more than any stated margin, and it's otherwise too close to tell if one is within that margin. Signs are counted likewise. A percentage is null where the mean size is within the margin. Agreement between methods doesn't show that they're right.", "quantities": [{"quantity": "adsorption energy, in eV", "methods_and_checks": ["Plane-wave PAW DFT, with one adsorbate in a periodic slab's cell. A learned potential proposed the poses, r²SCAN+rVV10 relaxed the best, and the other functionals took its lowest structure, which they relaxed again on metals and left as it was elsewhere, so another form may be lower in them. Each value is for the lowest structure found in which the adsorbate stays whole, counted from the clean slab and the free adsorbate, and is negative for binding. A member that reacted in every start, or in effect in its lowest structure, is missing. Reactions weren't searched for and no barrier was calculated, so a member with no remark on a lower product may be only metastable too. Members can also differ in their cell, as each one's coverage shows, and unlike surfaces in their slab's thickness and in how fully they're ended."], "members": [{"member": "SiH4", "note": "0.7 per nm²; no bond to the surface; its class is unchecked against measurements", "r²SCAN+rVV10": -0.18, "rev-vdW-DF2": -0.19, "RPBE-D3": -0.21, "HSE06-D3": -0.3, "ωB97M-V": -0.23}, {"member": "SiH2Cl2", "note": "0.7 per nm²; no bond to the surface; its class is unchecked against measurements", "r²SCAN+rVV10": -0.37, "rev-vdW-DF2": -0.36, "RPBE-D3": -0.41, "HSE06-D3": -0.58, "ωB97M-V": -0.47}, {"member": "SiHCl3", "note": "0.7 per nm²; no bond to the surface; its class is unchecked against measurements", "r²SCAN+rVV10": -0.42, "rev-vdW-DF2": -0.4, "RPBE-D3": -0.46, "HSE06-D3": -0.66, "ωB97M-V": -0.52}, {"member": "SiCl4", "note": "0.7 per nm²; no bond to the surface; its class is unchecked against measurements", "r²SCAN+rVV10": -0.43, "rev-vdW-DF2": -0.41, "RPBE-D3": -0.48, "HSE06-D3": -0.68, "ωB97M-V": -0.54}], "agreement": {"margin": 0.05, "all methods": {"on_each_member's_sign": {"agree": 4, "disagree": 0}, "on_each_pair's_order": {"agree": 3, "disagree": 0, "too_close_to_tell": 3}}, "rev-vdW-DF2 against r²SCAN+rVV10": {"on_each_member's_sign": {"agree": 4, "disagree": 0}, "on_each_pair's_order": {"agree": 3, "disagree": 0, "too_close_to_tell": 3}, "mean_difference": 0.01, "mean_absolute_difference_as_percent_of_the_mean_size": 4.3, "mean_absolute_difference_in_changes_between_members_as_percent_of_their_mean_size": 12.5}, "RPBE-D3 against r²SCAN+rVV10": {"on_each_member's_sign": {"agree": 4, "disagree": 0}, "on_each_pair's_order": {"agree": 4, "disagree": 0, "too_close_to_tell": 2}, "mean_difference": -0.04, "mean_absolute_difference_as_percent_of_the_mean_size": 11.4, "mean_absolute_difference_in_changes_between_members_as_percent_of_their_mean_size": 7.5}, "HSE06-D3 against r²SCAN+rVV10": {"on_each_member's_sign": {"agree": 4, "disagree": 0}, "on_each_pair's_order": {"agree": 4, "disagree": 0, "too_close_to_tell": 2}, "mean_difference": -0.205, "mean_absolute_difference_as_percent_of_the_mean_size": 58.6, "mean_absolute_difference_in_changes_between_members_as_percent_of_their_mean_size": 52.5}, "ωB97M-V against r²SCAN+rVV10": {"on_each_member's_sign": {"agree": 4, "disagree": 0}, "on_each_pair's_order": {"agree": 4, "disagree": 0, "too_close_to_tell": 2}, "mean_difference": -0.09, "mean_absolute_difference_as_percent_of_the_mean_size": 25.7, "mean_absolute_difference_in_changes_between_members_as_percent_of_their_mean_size": 22.5}}}]}